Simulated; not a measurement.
{"series": "Reactions with H in the gas: abstraction, at a precursor's I", "what_changes": "the precursor, which may be a fragment of one or the product of its earlier exchanges, and may never have been made", "about": "These values are gathered from the members' own records, and the series may have further members that aren't given here. A pair of members is compared in the methods that have both. The methods disagree on it if two put it in opposite orders, each by more than any stated margin, and it's otherwise too close to tell if one is within that margin. Signs are counted likewise. A percentage is null where the mean size is within the margin. Agreement between methods doesn't show that they're right.", "quantities": [{"quantity": "the reaction's enthalpy at 298 K, in kJ/mol", "methods_and_checks": ["Single points in def2-TZVPD in PySCF, on ωB97X-D3(BJ) structures (or in a few cases ωB97X-V's) that the learned potential OrbMol-v2 proposed, with harmonic thermal terms. Each is one reaction of free molecules in the gas, which was listed by rule, and the pair may react faster in another way. Against measurements on small molecules, ωB97M-V missed three of our five marks. Its reaction enthalpies are off by 7 kJ/mol on average (8%) in 27 cases with no transition metal, which passed, and by 20 (24%) in 14 with one, which missed. Its 16 rates of abstraction are off threefold on average, which passed. Its 12 other rates are off twentyfold, and their changes between like cases by 106%, which missed. The worst are its only two of transition metals: Ti(NMe2)4 with NH3 is ten million times too slow, for no known reason, and Fe(CO)4 with H2, which changes spin, 20,000 times too fast. Its 20 activation energies are off by 7 kJ/mol (42%), which missed. In that order CCSD(T), which lacks that Ti case, is off by 6%, 16%, elevenfold, eightfold and 21%. Four more cases have no calculated rate. Nearly all the rates are of silanes and germanes, and none is of Mo, W, Ru, Rh or Ir, nor of an exchange between centres, a silylation, an addition to an oxo or a transfer of O."], "members": [{"member": "CuI + H → Cu + HI", "note": "Its own record has doubts.", "ωB97M-V": -19.5, "PW6B95-D3(BJ)": -27.9, "PBE0-D3(BJ)": -24.4, "r²SCAN-D4": -20.9}, {"member": "HfI4 + H → HfI3 + HI", "note": "Its own record has doubts.", "ωB97M-V": 45.6, "PW6B95-D3(BJ)": 59.3, "PBE0-D3(BJ)": 60.1, "r²SCAN-D4": 52.8}, {"member": "MoI4 + H → MoI3 + HI (MoI4 as a triplet) (MoI3 as a quartet)", "note": "Its own record has doubts.", "ωB97M-V": -97.2, "PW6B95-D3(BJ)": -64.2, "PBE0-D3(BJ)": -65.2, "r²SCAN-D4": -58.6}, {"member": "MoO2I2 + H → MoO2I + HI", "note": "Its own record has doubts.", "ωB97M-V": -32.9, "PW6B95-D3(BJ)": -13.9, "PBE0-D3(BJ)": -6.4, "r²SCAN-D4": 1.8}, {"member": "NbI5 + H → NbI4 + HI", "ωB97M-V": -198.3, "PW6B95-D3(BJ)": -160.2, "PBE0-D3(BJ)": -159.6, "r²SCAN-D4": -156.7}, {"member": "SiH2I2 + H → SiH2I + HI", "ωB97M-V": 8.4, "PW6B95-D3(BJ)": 4.6, "PBE0-D3(BJ)": 8.1, "r²SCAN-D4": -3.3}, {"member": "SiH3I + H → SiH3 + HI", "ωB97M-V": 16.8, "PW6B95-D3(BJ)": 14.6, "PBE0-D3(BJ)": 16.3, "r²SCAN-D4": 5.2}, {"member": "TaI5 + H → TaI4 + HI", "note": "Its own record has doubts.", "ωB97M-V": -139.6, "PW6B95-D3(BJ)": -108.0, "PBE0-D3(BJ)": -108.7, "r²SCAN-D4": -113.1}, {"member": "TiI4 + H → TiI3 + HI", "note": "Its own record has doubts.", "ωB97M-V": -101.5, "PBE0-D3(BJ)": -63.4, "r²SCAN-D4": -39.1}], "agreement": {"margin": 4.0, "all methods": {"on_each_member's_sign": {"agree": 7, "disagree": 0, "too_close_to_tell": 2}, "on_each_pair's_order": {"agree": 32, "disagree": 3, "too_close_to_tell": 1}}, "PBE0-D3(BJ) against ωB97M-V": {"on_each_member's_sign": {"agree": 9, "disagree": 0}, "on_each_pair's_order": {"agree": 34, "disagree": 1, "too_close_to_tell": 1}, "mean_difference": 19.4, "mean_absolute_difference_as_percent_of_the_mean_size": 28.3, "mean_absolute_difference_in_changes_between_members_as_percent_of_their_mean_size": 21.3}, "r²SCAN-D4 against ωB97M-V": {"on_each_member's_sign": {"agree": 7, "disagree": 0, "too_close_to_tell": 2}, "on_each_pair's_order": {"agree": 32, "disagree": 3, "too_close_to_tell": 1}, "mean_difference": 20.7, "mean_absolute_difference_as_percent_of_the_mean_size": 35.7, "mean_absolute_difference_in_changes_between_members_as_percent_of_their_mean_size": 32.3}, "PW6B95-D3(BJ) against ωB97M-V": {"on_each_member's_sign": {"agree": 8, "disagree": 0}, "on_each_pair's_order": {"agree": 27, "disagree": 1}, "mean_difference": 15.1, "mean_absolute_difference_as_percent_of_the_mean_size": 26.8, "mean_absolute_difference_in_changes_between_members_as_percent_of_their_mean_size": 21.9}}}, {"quantity": "the enthalpy of the fastest path's highest saddle over the free reactants at 298 K, in kJ/mol", "methods_and_checks": ["Single points in def2-TZVPD in PySCF, on ωB97X-D3(BJ) structures (or in a few cases ωB97X-V's) that the learned potential OrbMol-v2 proposed, with harmonic thermal terms. Each is one reaction of free molecules in the gas, which was listed by rule, and the pair may react faster in another way. Against measurements on small molecules, ωB97M-V missed three of our five marks. Its reaction enthalpies are off by 7 kJ/mol on average (8%) in 27 cases with no transition metal, which passed, and by 20 (24%) in 14 with one, which missed. Its 16 rates of abstraction are off threefold on average, which passed. Its 12 other rates are off twentyfold, and their changes between like cases by 106%, which missed. The worst are its only two of transition metals: Ti(NMe2)4 with NH3 is ten million times too slow, for no known reason, and Fe(CO)4 with H2, which changes spin, 20,000 times too fast. Its 20 activation energies are off by 7 kJ/mol (42%), which missed. In that order CCSD(T), which lacks that Ti case, is off by 6%, 16%, elevenfold, eightfold and 21%. Four more cases have no calculated rate. Nearly all the rates are of silanes and germanes, and none is of Mo, W, Ru, Rh or Ir, nor of an exchange between centres, a silylation, an addition to an oxo or a transfer of O."], "members": [{"member": "CuI + H → Cu + HI", "note": "Its own record has doubts.", "ωB97M-V": -38.6, "PW6B95-D3(BJ)": -54.8, "PBE0-D3(BJ)": -56.2, "r²SCAN-D4": -69.9}, {"member": "HfI4 + H → HfI3 + HI", "note": "Its own record has doubts.", "ωB97M-V": 38.6, "PW6B95-D3(BJ)": 44.7, "PBE0-D3(BJ)": 43.5, "r²SCAN-D4": 35.4}, {"member": "MoI4 + H → MoI3 + HI (MoI4 as a triplet) (MoI3 as a quartet)", "note": "Its own record has doubts.", "ωB97M-V": -68.2, "PW6B95-D3(BJ)": -61.2, "PBE0-D3(BJ)": -61.1, "r²SCAN-D4": -58.5}, {"member": "MoO2I2 + H → MoO2I + HI", "note": "Its own record has doubts.", "ωB97M-V": -64.7, "PW6B95-D3(BJ)": -67.5, "PBE0-D3(BJ)": -67.0, "r²SCAN-D4": -62.6}, {"member": "NbI5 + H → NbI4 + HI", "ωB97M-V": 1.0, "PW6B95-D3(BJ)": -5.3, "PBE0-D3(BJ)": -6.2, "r²SCAN-D4": -11.2}, {"member": "SiH2I2 + H → SiH2I + HI", "ωB97M-V": 22.7, "PW6B95-D3(BJ)": 6.8, "PBE0-D3(BJ)": 4.0, "r²SCAN-D4": -9.7}, {"member": "SiH3I + H → SiH3 + HI", "ωB97M-V": 28.6, "PW6B95-D3(BJ)": 13.6, "PBE0-D3(BJ)": 10.6, "r²SCAN-D4": -2.7}, {"member": "TaI5 + H → TaI4 + HI", "note": "Its own record has doubts.", "ωB97M-V": 2.9, "PW6B95-D3(BJ)": -7.6, "PBE0-D3(BJ)": -8.8, "r²SCAN-D4": -18.3}, {"member": "TiI4 + H → TiI3 + HI", "note": "Its own record has doubts.", "ωB97M-V": 2.8, "PBE0-D3(BJ)": -4.3, "r²SCAN-D4": -8.9}], "agreement": {"margin": 4.0, "all methods": {"on_each_member's_sign": {"agree": 4, "disagree": 1, "too_close_to_tell": 4}, "on_each_pair's_order": {"agree": 28, "disagree": 2, "too_close_to_tell": 6}}, "PBE0-D3(BJ) against ωB97M-V": {"on_each_member's_sign": {"agree": 5, "disagree": 0, "too_close_to_tell": 4}, "on_each_pair's_order": {"agree": 32, "disagree": 0, "too_close_to_tell": 4}, "mean_difference": -7.84, "mean_absolute_difference_as_percent_of_the_mean_size": 35.3, "mean_absolute_difference_in_changes_between_members_as_percent_of_their_mean_size": 24.9}, "r²SCAN-D4 against ωB97M-V": {"on_each_member's_sign": {"agree": 4, "disagree": 1, "too_close_to_tell": 4}, "on_each_pair's_order": {"agree": 28, "disagree": 2, "too_close_to_tell": 6}, "mean_difference": -14.6, "mean_absolute_difference_as_percent_of_the_mean_size": 57.9, "mean_absolute_difference_in_changes_between_members_as_percent_of_their_mean_size": 40.2}, "PW6B95-D3(BJ) against ωB97M-V": {"on_each_member's_sign": {"agree": 6, "disagree": 0, "too_close_to_tell": 2}, "on_each_pair's_order": {"agree": 26, "disagree": 0, "too_close_to_tell": 2}, "mean_difference": -6.7, "mean_absolute_difference_as_percent_of_the_mean_size": 30.1, "mean_absolute_difference_in_changes_between_members_as_percent_of_their_mean_size": 22.4}}}]}